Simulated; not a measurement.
{"series": "Mn in place of Ta at the dislocations of Ta", "what_changes": "the dislocation", "about": "These values are gathered from the members' own records, and the series may have further members that aren't given here. A pair of members is compared in the methods that have both. The methods disagree on it if two put it in opposite orders, each by more than any stated margin, and it's otherwise too close to tell if one is within that margin. Signs are counted likewise. A percentage is null where the mean size is within the margin. Agreement between methods doesn't show that they're right.", "quantities": [{"quantity": "the binding energy at the best place found, in eV (positive for attraction)", "methods_and_checks": ["Plane-wave PAW DFT, on periodic arrays of dislocations 1 to 4 nm apart. PBEsol relaxed the structures, or RPBE those of Fe, Co and Ni, and the other methods are single points. This kind of calculation narrowly missed its check against measurements. r²SCAN gave 9 of 13 bindings within a factor of 1.5 (median error 18%), while H in Al, N in Fe, O in Ta and Ag in Al were 36 to 70% too weak. Differences between like cases had 13 of 16 signs right, but a median error of 53%, where 50% was allowed. That covers only the hosts Al, Fe, Ni, Cu, Ag, Ta and W."], "members": [{"member": "1/2⟨111⟩ 71° mixed dislocation", "PBEsol": 0.82, "r²SCAN": 0.82, "RPBE": 0.76}, {"member": "1/2⟨111⟩ edge dislocation", "PBEsol": 0.73, "r²SCAN": 0.71, "RPBE": 0.65}, {"member": "1/2⟨111⟩ screw dislocation", "PBEsol": 0.03, "r²SCAN": 0.04, "RPBE": 0.04}, {"member": "⟨100⟩ edge dislocation", "PBEsol": 1.51, "r²SCAN": 1.47, "RPBE": 1.39}], "agreement": {"margin": 0.03, "all methods": {"on_each_member's_sign": {"agree": 3, "disagree": 0, "too_close_to_tell": 1}, "on_each_pair's_order": {"agree": 6, "disagree": 0}}, "r²SCAN against PBEsol": {"on_each_member's_sign": {"agree": 3, "disagree": 0, "too_close_to_tell": 1}, "on_each_pair's_order": {"agree": 6, "disagree": 0}, "mean_difference": -0.0125, "mean_absolute_difference_as_percent_of_the_mean_size": 2.3, "mean_absolute_difference_in_changes_between_members_as_percent_of_their_mean_size": 3.8}, "RPBE against PBEsol": {"on_each_member's_sign": {"agree": 3, "disagree": 0, "too_close_to_tell": 1}, "on_each_pair's_order": {"agree": 6, "disagree": 0}, "mean_difference": -0.0625, "mean_absolute_difference_as_percent_of_the_mean_size": 8.7, "mean_absolute_difference_in_changes_between_members_as_percent_of_their_mean_size": 9.1}}}]}